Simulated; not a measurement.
{"formula": "Ni15AlSi4", "space_group": "P4/mmm", "property": "Bader charges", "method": {"name": "r²SCAN, with Bader's analysis of the density", "program": "our DFT code", "known_error": "In our tests on over 100 crystals, our DFT code's and VASP's mean charges of an element differed by 0.01 e in the median, and by about 0.3 e at most, in perchlorates, where our DFT code's match a calculation with all the electrons."}, "notes": ["Sites are numbered by element in the order of the structure's list, and are given only where an element's atoms differ by 0.05 e or more.", "A Bader charge is not an oxidation state: in a salt it's usually smaller, and in an alloy it also counts how the atoms share the space.", "Our own script averages the atoms' charges, and gives any maximum of the density on a bond between two like atoms of a non-metal or metalloid to those atoms.", "Electrons between the atoms, as in an electride, count as an atom's unless the density has a maximum there."], "caution": "The crystal's structure or ground state is in some doubt; see the notes after the results.", "structure": {"cell": {"a": 3.477, "c": 17.385}, "sites": [["Ni", "1a", 0, 0, 0], ["Ni", "2e", 0, 0.5, 0.5], ["Ni", "2g", 0, 0, 0.2028], ["Ni", "2g", 0, 0, 0.4008], ["Ni", "4i", 0, 0.5, 0.1036], ["Ni", "4i", 0, 0.5, 0.3013], ["Al", "1c", 0.5, 0.5, 0], ["Si", "2h", 0.5, 0.5, 0.2006], ["Si", "2h", 0.5, 0.5, 0.4005]], "relaxed_in": "r²SCAN", "starting_structure": "a guess, made by putting other elements into another crystal's structure, and relaxing or resizing it with learned potentials"}, "values": {"mean_charges_e": {"Ni": -0.26, "Al": 2.06, "Si": 0.46}, "charges_of_unlike_sites_e": {"Ni1": -0.75, "Ni2": -0.15, "Ni3": -0.15, "Ni4": -0.15, "Ni5": -0.41, "Ni6": -0.15}, "mean_basin_volumes_Å3": {"Ni": 10.8, "Al": 4.9, "Si": 10.7}}, "ground_state": {"method": "r²SCAN", "program": "our DFT code", "energy_above_hull_meV_per_atom": 0, "magnetic_order": "ferromagnetic", "kind_of_order_is_decided_in_this_method": false}, "notes_on_the_results": {"notes": ["The remaining notes are on the crystal's structure and ground state.", "The magnetic order is undecided, since the lowest states are too close to rank with confidence. DFT often gives a metal weak moments that the real one lacks, so this one's may not be real."]}, "run_times": {"this_property": ["Our DFT code, r²SCAN single point with Bader charges (20 atoms, 1,024 k-points, spin-polarised): 2.0 min on 16 vCPUs (AMD EPYC)."]}}